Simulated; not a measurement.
{"property": "local vibrational modes of a defect", "host": "crystalline InGaZnO₄, with Ga and Zn ordered in rows", "formula": "InGaZnO4", "defect": "Ga on a site of Zn paired with an interstitial O", "symbol": "Ga_Zn–O_i", "charge": "-1", "space_group_of_the_host": "P2/m", "series": ["Local modes of an interstitial O paired with another defect, in crystalline InGaZnO₄, with Ga and Zn ordered in rows", "Local modes of Ga_Zn–O_i in crystalline InGaZnO₄, with Ga and Zn ordered in rows, by charge", "Local modes of Ga_Zn–O_i(-1) across hosts"], "method": "Every value is calculated by DFT, and not measured, in the plane-wave PAW program VASP 6.6.1, and is in the meta-GGA r²SCAN unless it's under another method's name. The cell has 84 sites, on the lattice of r²SCAN in our DFT code, with one mean-value k-point, a cutoff of 500 eV and the PAW files Ga_d_GW, In_d, O_GW_new and Zn_GW. Its charge has a uniform background, and its forces no correction for that. Each run began with a rough one in PBEsol, from neutral atoms, whose mismatch in charge can set off a BRMIX warning there. The form and spin that it starts from were the lowest at this charge in HSE06, in a search of many sites, shapes and spins in our DFT code, on an earlier build, in which this charge is stable for some Fermi levels. That leaves out states whose carrier spreads into the host's bands. Such a search misses a lower form in about 4% of cases. r²SCAN relaxed that start, and moved the light atom (O#1) by ±0.02 Å along three axes. The other force constants began as the perfect supercell's in r²SCAN, with guessed springs for new bonds. Those that a local mode needs were then calculated, by further moves along it, until at least 95% of it lay along calculated moves. That analysis is by our own code. To compare methods, the screened hybrid HSE06 and the GGAs PBEsol and RPBE were each set to relax the defect in that cell, and to move it there along the highest of those modes, up to three (only the highest of a degenerate set), allowing for a small change in their shape. All keep that one lattice. Each method's own would change its values. There is no dispersion term, spin–orbit coupling, temperature or zero-point expansion of the lattice.", "lab_check": "For modes of heavier atoms, r²SCAN passed a check against 45 measured lines in semiconductors, with none in an oxide. It found no mode for one. Its harmonic values of the rest were 2.0% off on average and 9% at worst, and its changes between defects in one host were 8% off, with the right sign in 269 of the 270 that were over 3%. HSE06 was about 2% off, and PBEsol and RPBE 3 to 4% too low. Over both H and heavier atoms, 45 isotope shifts were 4.6% off. Most of the measured lines were read in abstracts, reviews and tables, and no mode in a gap of the host's bands was among them.", "known_error": "In 95 defects in oxides, nitrides and other crystals with wide gaps, a cell of about twice this size changed local modes by 0.5% on average and 2.6% at most, but for one that relaxed otherwise. A 2×2×2 k-mesh changed those of about 120 defects by 0.2% on average and 3% at most. Harder PAW files at 950 eV changed 115 defects' modes by 0.5% on average and 7% at most. Moving every atom changed three defects' by at most 0.2%. A mode near a band's edge can count as local in one cell and not in another, and one can be missed if it's weakly localised, above all in a gap, or if it lies mostly on a displaced neighbour. Under 1,000 cm⁻¹ HSE06's values, which come from its forces, are now and then rough. ", "definitions": "A local mode here lies outside the perfect crystal's phonon bands (over 1% above their top, or in a gap and 2.5% clear of them), and has at least 30% of its kinetic energy on the light atoms and their neighbours. The defect's other atoms may have modes of their own, which are given apart, and only where they were calculated and lie over 2% above the bands. The point group is that of the atoms within about 3 Å of the defect, to 0.05 Å. Modes that it makes degenerate are given as one, at their mean, since the cell's shape and its k-points can split them, and can lower the point group too. Wavenumbers are harmonic unless they're called anharmonic, and are for each element's commonest isotope. Whether a mode shows in infrared absorption or Raman scattering isn't calculated. A light atom's force constants and own wavenumbers are with every other atom held, along its three principal axes, and aren't lines of a spectrum. Its quartiles are those of the wavenumbers among which its kinetic energy along that axis is shared once all atoms move. Inside the host's bands these are rough, since they rest mostly on the perfect crystal's force constants, and are no sharp lines. A small v is a vacancy.", "notes": ["The calculated moves show that the defect has a further mode above the host's bands. It has no value here, as it lies mostly on other atoms, or wasn't calculated in full."], "structure_in_r²SCAN": {"shape": "One O lies between the sites, with 2 Ga at 1.78 to 1.90 Å and 1 Zn at 2.05 Å. One Ga lies on a 5-fold site of Zn, with 6 O at 1.82 to 2.36 Å. One O lies between the sites, with 2 Ga at 1.80 to 1.82 Å and 1 Zn at 1.95 Å. A 4-fold site of O is empty, 1.09 Å from the O, 1.97 Å from the Ga and 1.71 Å from the O.", "point_group": "C1", "atoms_Å": {"O#1": "0.000 0.000 0.000", "Ga#2": "-1.296 -1.242 -0.113", "Ga#3": "0.222 1.802 -0.174", "Zn#4": "1.704 -0.939 -0.157", "O#5": "-1.578 1.877 0.424", "O#6": "0.181 -2.409 0.127", "O#7": "2.070 1.188 0.217"}, "largest_force_left_eV/Å": 0.006}, "electrons_in_r²SCAN": {"net_spin_μB": 0, "least_gap_within_one_spin_at_the_k_point_eV": 2.34, "energies_of_other_net_spins_above_it_unrelaxed_eV": {"2 μB": 2.66}}, "top_of_the_host's_phonon_bands_in_r²SCAN": "697 cm⁻¹, from the force constants of a perfect cell of 168 sites. Those lack the long-range field of the longest longitudinal optical waves, which may lie higher, or in a gap. Without that field a gap among the optical bands can also close, and a mode in it then isn't listed.", "local_modes": [{"r²SCAN_wavenumber_cm⁻¹": 925, "degeneracy": 1, "lies": "33% above the host's phonon bands", "shares_of_its_kinetic_energy": {"O#1": 0.67, "O#6": 0.13, "O#7": 0.07, "O#5": 0.05, "Ga#2": 0.03, "Ga#3": 0.02}, "moves_for_a_longest_of_1": {"O#1": "-0.39 -0.92 0.00", "Ga#2": "0.08 0.05 0.00", "Ga#3": "0.02 0.08 -0.01", "O#5": "-0.28 0.05 -0.03", "O#6": "-0.08 0.43 0.03", "O#7": "0.31 0.11 -0.01"}, "changes_of_bonds_with_those_moves": {"O#1–Ga#2": -1.01, "O#1–Ga#3": 1.04, "O#1–Zn#4": -0.11}, "isotopes_in_r²SCAN": [{"change": "¹⁸O in place of ¹⁶O at O#1", "wavenumber_cm⁻¹": 892, "shift_cm⁻¹": -32.8}], "by_method_cm⁻¹": {"r²SCAN": 925, "HSE06": 923, "PBEsol": 893, "RPBE": 894}, "methods'_range_as_%_of_their_mean": 3.5}], "modes_above_the_bands_on_the_defect's_other_atoms": [{"r²SCAN_wavenumber_cm⁻¹": 848, "atom_with_the_largest_share": "O (75%), 2.5 Å from the nearest light atom, with Ga at 1.78 Å, Ga at 1.90 Å and Zn at 2.05 Å"}], "light_atoms_in_r²SCAN": [{"atom": "O#1", "neighbours_Å": {"Ga#2": 1.799, "Ga#3": 1.824, "Zn#4": 1.952}, "principal_axes": [{"axis": "-0.41 -0.91 0.01", "force_constant_eV/Å²": 41.7, "own_wavenumber_cm⁻¹": 842, "quartiles_cm⁻¹": [780, 920, 920]}, {"axis": "-0.91 0.41 0.00", "force_constant_eV/Å²": 18.9, "own_wavenumber_cm⁻¹": 566, "quartiles_cm⁻¹": [510, 580, 630]}, {"axis": "0.00 0.01 1.00", "force_constant_eV/Å²": 3.15, "own_wavenumber_cm⁻¹": 231, "quartiles_cm⁻¹": [120, 160, 230]}]}], "bonds_by_method_Å": {"mean from O#1 to Ga#2 and Ga#3": {"r²SCAN": 1.811, "HSE06": 1.806, "PBEsol": 1.811, "RPBE": 1.82}}, "host_crystal": {"primitive_cell_Å": ["6.6346 0.0248 0.0275", "-1.6479 2.8543 0.0000", "1.6985 0.9806 8.6074"], "supercell_matrices": {"84 sites": [[1, 2, -1], [0, -2, -1], [-1, 2, 0]]}}, "run_times": ["r²SCAN relaxation, force constants and local modes, in VASP, in the small cell (85 atoms): 4,307 s on 16 vCPUs (AMD EPYC).", "HSE06 relaxation and displacements, in VASP, in the small cell (85 atoms): 4,432 s on 32 vCPUs (AMD EPYC).", "PBEsol relaxation and displacements, in VASP, in the small cell (85 atoms): 503 s on 16 vCPUs (Intel Xeon).", "RPBE relaxation and displacements, in VASP, in the small cell (85 atoms): 1,349 s on 16 vCPUs (AMD EPYC).", "r²SCAN single point at another spin, in VASP, in the small cell (85 atoms): 739 s on 16 vCPUs (AMD EPYC)."]}